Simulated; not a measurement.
{"formula": "Fr3Te2Se2", "space_group": "P-1", "property": "plasma frequency and Fermi velocity", "method": {"name": "r²SCAN+rVV10", "program": "The DFT code and BoltzTraP2 26.3.1", "known_error": "In our tests on 28 metals, its plasma frequencies missed the measured ones by 13% in the median and were mostly too high, most of all in the magnets Fe and FeSn, at 1.7 and 2.6 times the measured."}, "notes": ["BoltzTraP2 interpolated the bands from 7601 irreducible k-points. The sums over the Fermi surface are at 300 K, without spin–orbit coupling. The plasma frequency is Drude's, unscreened. All electrons are taken to have one mean free path λ, which isn't calculated. Correlations that make electrons heavier are left out.", "The remaining notes are on the crystal's structure and ground state.", "Nearly all the compounds of Fr from which the hull is built are copies of like elements' compounds, so a missing competing phase is likelier than usual."], "caution": "Some of these results are doubtful; see the notes after them.", "structure": {"cell": {"a": 5.368, "b": 6.348, "c": 9.499, "alpha": 95.02, "beta": 90.1, "gamma": 76.4}, "sites": [["Fr", "1a", 0, 0, 0], ["Fr", "2i", 0.1846, 0.4573, 0.3039], ["Te", "2i", 0.2499, 0.9823, 0.5592], ["Se", "2i", 0.3836, 0.3949, 0.9301]], "relaxed_in": "r²SCAN+rVV10", "starting_structure": "a guess, made by putting other elements into another crystal's structure, with its cell estimated from like compounds, by learned potentials and a fit to DFT's volumes"}, "values": {"plasma_frequency_eV": 2.03, "rms_fermi_velocity_1e5_m_per_s": 3.23, "resistivity_times_mean_free_path_1e-16_ohm_m2": 55.1, "lowest_plasma_frequency_eV": 0.38, "highest_plasma_frequency_eV": 3.46, "resistivity_times_mean_free_path_along_best_axis_1e-16_ohm_m2": 20.5, "resistivity_times_mean_free_path_along_worst_axis_1e-16_ohm_m2": 461}, "ground_state": {"method": "r²SCAN+rVV10", "program": "dft", "energy_above_hull_meV_per_atom": 62, "magnetic_order": "none"}, "notes_on_the_results": {"notes": ["The plasma frequency is 3.46 eV along a, 0.50 at 17° from [011] and 0.38 at 11° from [01−1], with a root mean square of 2.03. On their own k-mesh, these sums have 0.68 states per eV and atom at the Fermi level.", "The resistivity times λ is 20.5 × 10⁻¹⁶ Ω m² along a, 288 at 26° from [011] and 461 at 6° from [01−1], with a harmonic mean of 55.1.", "Its free electrons move almost only along one direction. Such a metal often opens a gap by a Peierls distortion, which needs a larger cell or less symmetry than the relaxation allows."]}, "run_times": {"this_property": ["r²SCAN+rVV10 single point with band energies, 11 runs (7 atoms, 168 k-points): from 53 s (bands at 320 k-points) to 5.1 min (bands at 2,738 k-points) on 16 vCPUs, summing to 24 min.", "BoltzTraP2, band interpolation and Boltzmann transport, 4 runs (7 atoms, 3 bands): from 2 s (127 irreducible k-points) to 29 s (2,738 irreducible k-points) on 4 vCPUs (AMD EPYC), summing to 38 s.", "BoltzTraP2, band interpolation and Boltzmann transport (7 atoms, 3 bands, 7,601 irreducible k-points): 2.8 min on 32 vCPUs (AMD EPYC).", "Together these used 8.1 vCPU-hours."]}}